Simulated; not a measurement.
{"formula": "MnSAt", "space_group": "Pmmn", "property": "orbital make-up of the electronic states", "method": {"name": "r²SCAN+rVV10, with Löwdin's projections of the states", "program": "our DFT code", "known_error": "In our tests on 61 crystals, our DFT code and VASP agreed within 0.05 eV on a centre and 1 point on a share nine times in ten, but another choice of orbitals often changes a share by 10 to 60% of itself, and typically moves a centre by 0.1 eV, or by 0.3 for an early metal's d and 0.7 for a metal's p."}, "notes": ["Our DFT code projects the states on free atoms' orbitals, made orthogonal by Löwdin's method, and our own script averages over energy, so counts and shares are approximate.", "A shell's centre is the mean energy of the middle 80% of its filled states, over all its element's atoms, and its marks are the means around their 10% and 90% points. Its count includes its share of the bonds, so a formally empty shell has one too.", "Energies are from the Fermi level, and states are counted down to −12 eV, or −17 for S 3p and At 6p. A shell may have gaps between its marks, so its centre is a mean and needn't be a level. Weight in a distant band can pull a mark far out, and the centre too.", "Densities of states are of both spins, and are converged to about 5%, except beside narrow peaks and in dips. Those at the Fermi level are averaged over about 0.1 eV, so beside a steep edge they take in its tail.", "The rest of the states lies in shells that aren't named, such as most elements' outer s, or in no orbital, as between the atoms. Most metals' empty p shells aren't projected on, so their neighbours' counts and shares take in part of that weight.", "These states are calculated without spin–orbit coupling, which would split At 6p.", "The remaining notes are on the crystal's structure and ground state.", "Nearly all the compounds of At from which the hull is built are copies of like elements' compounds, so a missing competing phase is likelier than usual.", "Spin–orbit coupling, left out unless a result names it, is strong in At. In our r²SCAN tests it raised four astatides' formation energies by 0.2 eV per At atom, lowered KAtF₄'s by as much, and narrowed the astatides' gaps by up to 0.9 eV.", "r²SCAN+rVV10 can give a metal moments that are too large, or that the real one lacks, and can choose the wrong order.", "r²SCAN's large moments on Mn made several metals' volumes over 5% too large in our tests."], "caution": "The crystal's structure or ground state is in some doubt; see the notes after the results.", "values": {"filled_shells": {"Mn 3d": {"electrons_per_atom": 5.3, "centre_eV": -3.39, "lower_mark_eV": -4.8, "upper_mark_eV": -1.5}, "S 3p": {"electrons_per_atom": 4.8, "centre_eV": -3.55, "lower_mark_eV": -5.7, "upper_mark_eV": -1.1}, "At 6p": {"electrons_per_atom": 5.2, "centre_eV": -2.21, "lower_mark_eV": -4.3, "upper_mark_eV": -0.7}}, "states_at_the_fermi_level_per_eV_per_atom": 0.44, "mean_states_per_eV_per_atom_in_ranges_from_the_fermi_level": {"−1.5 to 0 eV": 0.71, "−0.3 to 0 eV": 0.56, "0 to 0.3 eV": 0.41, "0 to 1.5 eV": 0.23}, "shares_at_the_fermi_level_percent": {"At 6p": 41, "Mn 3d": 28, "S 3p": 28, "the rest": 3}, "states_at_the_fermi_level_per_eV_per_atom_of_its_element": {"Mn 3d": 0.37, "S 3p": 0.36, "At 6p": 0.53}}, "structure": {"origin_choice": 2, "cell": {"a": 3.752, "b": 4.837, "c": 8.914}, "sites": [["Mn", "2a", 0.25, 0.25, 0.0974], ["S", "2b", 0.25, 0.75, 0.0753], ["At", "2b", 0.25, 0.75, 0.6577]], "relaxed_in": "r²SCAN+rVV10", "starting_structure": "a guess, made by putting other elements into a structure that a learned potential had relaxed, and scaling its cell"}, "ground_state": {"method": "r²SCAN+rVV10", "program": "our DFT code", "energy_above_hull_meV_per_atom": 76, "magnetic_order": "antiferromagnetic", "kind_of_order_is_decided_in_this_method": false}, "notes_on_the_results": {"notes": ["Within 1.5 eV of the Fermi level the density of states, per eV and atom and averaged over about 0.1 eV, is highest (1.20) at −1.40 eV. Unaveraged, it is under 0.002, as in a gap or a very light band, from about +1.06 to +1.41 eV.", "The remaining notes are on the crystal's structure and ground state.", "The magnetic order is undecided, since the lowest states are too close to rank with confidence.", "Against the structure on which the magnetic orders were first compared, the lowest one's relaxation shifts atoms by up to 0.07 Å."]}, "run_times": {"this_property": ["Our DFT code, r²SCAN+rVV10 single point with density of states (12 atoms, 240 k-points, 1,008-point k-mesh for the density of states, spin-polarised): 2.8 min on 16 vCPUs (Intel Xeon)."]}}